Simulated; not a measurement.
{"material": "P6/mmm TaB₂(10-12) on Fddd BaAu₂P₄(011)", "family": "metals on semiconductors and insulators", "design": {"substrate": "BaAu2P4", "film": "TaB2", "fit": 1}, "method": "One abrupt interface between two stoichiometric slabs in vacuum, at 0 K, with the film strained to the substrate. Indices are on the axes of each space group's standard setting. Each crystal was relaxed beforehand in r²SCAN+rVV10 in VASP. The learned potential PET-MAD ranked its faces and endings, and with D3 chose the arrangement, and but for magnetic metals and some other magnets set the film's thinning and inner displacements and each slab's far face, which DFT holds as they are. r²SCAN+rVV10 in our DFT code (PAW, 480 eV, dipole correction) relaxed up to 6 Å on each side of the interface, and the same atoms of each slab alone, for up to three pairs of endings. The values are those of the pair with the highest work of separation less the cost of its two cuts, which is the potential's less what the bare slabs gain in DFT. Band edges are those of the unstrained bulk crystals in HSE06, plus any spin–orbit shift from r²SCAN in VASP, lined up by the atoms' potentials in each slab's middle, and followed to the interface along any field there.", "check_against_measurements": {"summary": "The barriers were compared with published measurements on 249 pairs, whatever face was measured and with a pair's two barriers related by its measured gap, and were 0.45 eV off for electrons and 0.53 for holes (root mean square), with the largest misses on wide gaps. Their differences between two substrates under one metal beat predicting none, though for electrons only narrowly without the gaps of over 5 eV, but those between two metals on one substrate didn't: they were 0.44 eV off against 0.38, though 70% of those measured at 0.2 eV or more had the right sign. The works were compared with those of 62 pairs, mostly from liquid drops on ceramics or glass and then raised by 28% (the median by which the solid metals' calculated surface energies exceed their liquids' measured surface tensions), and were 0.76 J/m² too high on average, most of all on nitrides, SiC and diamond, and their differences were worse than predicting none (1.04 against 0.54 J/m²). The dipole is unchecked. Where two metals' barriers were calculated to differ by 0.65 eV or more, the measured difference was typically a third of that, so a ranking of metals is the calculation's, and may not hold in real contacts. The 25 electron barriers that were calculated at 0.6 eV or less, with 1.5 eV or more for holes, were 0.5 eV too low on average. About a fifth of the library was added after this comparison: most of its magnets, ordered alloys and semimetals, every crystal of over 24 atoms, and those with Pr, Nd or a noble gas. Eleven electron barriers with those metals, seven of them Cr's, were then 0.77 eV off, or 0.43 without Cr on BN, which was 2.2 eV too low. Three more were stopped unfinished.", "properties": {"electron barrier": {"bar": "missed, with an error in a change of substrate of 0.63 eV, against a bar of 0.40 and 1.31 for predicting no change", "least_change_taken_as_resolved": "0.65 eV"}, "hole barrier": {"bar": "missed, with an error in a change of substrate of 0.80 eV, against a bar of 0.40 and 1.71 for predicting no change", "least_change_taken_as_resolved": "0.8 eV"}}, "failed": {"a barrier's change between two metals on one substrate": "an error of 0.44 eV, against a bar of 0.40 and 0.38 for predicting no change", "work of separation": "an error in a change of 1.04 J/m², against a bar of 0.45 and 0.54 for predicting no change"}}, "known_limit": "Against measurements of liquid metals on crystals with a gap, this method's works of separation did worse than predicting no change. They are those of ideal, clean faces, and can be many times the measured ones, above all on diamond, SiC and nitrides. Our DFT code often warns that a k-mesh, which is shifted off Γ, lacks the crystal's symmetry. For 107 bulk crystals with that warning, the HSE06 gaps were within 0.1 eV of VASP's. Its effect on the slabs is untested.", "warnings": ["Nothing tests how far the two crystals would react in time, or whether this interface could be grown. Other faces, endings or oxygen contents can give very different values."], "caution": "Some of these results are doubtful; see the notes after them.", "substrate": {"formula": "BaAu2P4", "space_group": "Fddd", "lattice_lengths_A": [6.518, 8.895, 21.862], "face": "(011)", "cells_in_the_ending": 1, "outer_planes_before_relaxing": "Au₂P₂, P₂ at 1.3 Å, Ba₂ at 1.6 Å, P₂ at 1.9 Å", "on_the_relaxed_bare_face": "each element's outermost atom lies at a depth of 0.0 Å for P, 0.3 Å for Au and 1.6 Å for Ba", "hse06_gap_eV": 0.77, "r2scan_rvv10_gap_without_spin_orbit_coupling_eV": 0.48, "spin_orbit_coupling_included": true, "bare_ionisation_energy_eV": 5.08, "bare_electron_affinity_eV": 4.31}, "film": {"formula": "TaB2", "space_group": "P6/mmm", "lattice_lengths_A": [3.082, 3.082, 3.31], "face": "(10-12)", "cells_in_the_ending": 1, "outer_planes_before_relaxing": "Ta, B at 0.5 Å, B at 0.9 Å, Ta at 1.4 Å", "on_the_relaxed_bare_face": "each element's outermost atom lies at a depth of 0.0 Å for B and 0.0 Å for Ta", "note": "The lattice lengths are the unstrained crystal's, and the bare levels the strained film's.", "bare_work_function_eV": 4.27}, "fit": "4 cells of TaB₂(10-12) on 1 of BaAu₂P₄(011), with [10-1-1] along [100], in 76.9 Å² and 180 atoms; the film is strained by +3.8% and −4.3% in the plane and +0.8% along its normal", "values": {"electron_barrier_eV": 0.45, "hole_barrier_eV": 0.31, "work_of_separation_J_per_m2": 2.55, "shortest_distance_across_A": 2.31, "interface_dipole_eV": -0.5}, "standard_errors": {}, "definitions": {"electron_barrier_eV": "The substrate's conduction edge less the Fermi level.", "hole_barrier_eV": "The Fermi level less the substrate's valence edge.", "work_of_separation_J_per_m2": "The energy to part the interface into two relaxed slabs, with the film still strained.", "shortest_distance_across_A": "The shortest distance between an atom of the substrate and one of the film.", "interface_dipole_eV": "How far joining raises the film's levels against the substrate's, from where a common vacuum level puts them."}, "search": ["the learned potential PET-MAD, with D3's dispersion, relaxed 32 placings of 2 pairs of endings, and has a work of separation of 2.79 J/m² for this one", "BaAu₂P₄ ends, before relaxing and in one cell of its face, in Au₂P₂, P₂ at 1.3 Å, Ba₂ at 1.6 Å, P₂ at 1.9 Å", "TaB₂ ends, before relaxing and in one cell of its face, in Ta, B at 0.5 Å, B at 0.9 Å, Ta at 1.4 Å"], "other_endings": ["in the same DFT with TaB₂ ending in B, B at 0.5 Å, Ta at 0.9 Å, B at 1.4 Å, which ranks 0.92 J/m² behind: electron barrier 0.61 eV, hole barrier 0.16 eV, dipole +0.03 eV and work of separation 1.68 J/m², with a bare work function of 4.95 eV for TaB₂ and B–P nearest across (its joined cell's furthest atom, of P, moved 1.45 Å; less sure, for charge in r²SCAN's own bands, states deep in a bare slab's gap and a rearranged joined cell)"], "bonding": "shortest distance across 2.31 Å (B–Au, the film's atom first); contacts within 1.17 times their covalent radii and 0.7 Å of both atoms' shortest: B–Au 1.3 per nm² at 2.31 Å, Ta–P 14.3 per nm² at 2.46–3.10 Å, Ta–Au 6.5 per nm² at 2.69–3.00 Å, B–Ba 5.2 per nm² at 3.27–3.49 Å", "structure": {"cell_A": [[6.518, 0.0, 0.0], [0.0, 11.801, 0.0], [0.0, 0.0, 50.4]], "symbols": "P P Au Au P P Ba Ba P P Au Au P P P P Au Au P P Ba Ba P P Au Au P P P P Au Au P P Ba Ba P P Au Au P P P P Au Au P P Ba Ba P P Au Au P P P P Au Au P P Ba Ba P P Au Au P P P P Au Au P P Ba Ba P P Au Au P P B B Ta B B Ta B B Ta B B Ta B B Ta B B Ta B B Ta B B Ta B B Ta B B Ta B B Ta B B Ta B B Ta B B Ta B B Ta B B Ta B B Ta B B Ta B B Ta B B Ta B B Ta B B Ta B B Ta B B Ta B B Ta B B Ta B B Ta B B Ta B B Ta B B Ta B B Ta B B Ta", "substrate_atoms": 84, "positions_from_the_learned_potential_A": [[2.77, 2.23, 7.62], [5.36, 8.13, 7.65], [3.52, 6.73, 7.93], [4.62, 0.84, 7.93], [0.16, 11.74, 8.73], [1.46, 5.84, 8.73], [5.12, 4.1, 9.16], [3.01, 10.01, 9.15], [1.22, 1.88, 9.11], [0.42, 7.78, 9.11], [5.0, 7.4, 10.43], [3.14, 1.5, 10.44], [6.05, 11.2, 10.76], [2.1, 5.3, 10.76], [5.17, 1.25, 11.63], [2.98, 7.15, 11.63], [0.03, 5.11, 11.93], [1.6, 11.01, 11.93], [3.66, 10.35, 12.96], [4.49, 4.45, 12.96], [1.63, 2.48, 13.27], [0.0, 8.38, 13.27], [4.49, 0.51, 13.57], [3.66, 6.41, 13.57], [1.63, 5.79, 14.61], [0.0, 11.69, 14.61], [2.86, 9.58, 14.86], [5.28, 3.68, 14.86], [2.03, 11.4, 15.79], [6.12, 5.5, 15.79], [3.26, 3.39, 16.04], [4.89, 9.29, 16.04], [0.4, 8.67, 17.08], [1.23, 2.77, 17.08], [4.89, 0.8, 17.39], [3.26, 6.7, 17.39], [1.23, 10.63, 17.69], [0.4, 4.73, 17.69], [4.89, 4.11, 18.73], [3.26, 10.01, 18.73], [6.12, 7.9, 18.98], [2.03, 2.0, 18.98], [5.28, 9.73, 19.91], [2.86, 3.83, 19.91], [6.52, 1.72, 20.16], [1.63, 7.62, 20.16], [3.66, 7.0, 21.2], [4.49, 1.1, 21.2], [1.63, 10.93, 21.51], [0.0, 5.03, 21.51], [4.49, 8.96, 21.81], [3.66, 3.06, 21.81], [1.63, 2.44, 22.85], [0.0, 8.34, 22.85], [2.86, 6.23, 23.1], [5.28, 0.33, 23.1], [2.03, 8.05, 24.03], [6.12, 2.15, 24.03], [3.26, 0.04, 24.28], [4.89, 5.94, 24.28], [0.4, 5.32, 25.32], [1.23, 11.22, 25.32], [4.89, 9.25, 25.63], [3.26, 3.35, 25.63], [1.23, 7.28, 25.93], [0.4, 1.38, 25.93], [4.91, 0.76, 26.99], [3.07, 6.51, 27.17], [6.17, 4.36, 27.13], [2.08, 10.49, 27.21], [4.97, 5.79, 28.29], [2.87, 0.55, 28.12], [0.14, 10.38, 28.48], [1.6, 4.3, 28.44], [3.38, 3.34, 29.71], [4.8, 9.78, 29.75], [0.57, 7.57, 29.66], [6.41, 1.87, 29.7], [5.46, 5.11, 30.39], [3.49, 11.46, 30.09], [1.72, 10.18, 31.1], [2.14, 5.21, 31.0], [2.55, 2.01, 31.17], [3.58, 8.03, 30.3], [2.24, 0.7, 42.78], [3.04, 11.03, 42.51], [0.71, 11.03, 41.94], [4.65, 11.03, 41.7], [5.43, 9.56, 41.26], [3.02, 0.71, 40.58], [0.49, 0.71, 40.13], [1.31, 11.03, 39.68], [5.36, 11.03, 39.25], [2.9, 11.03, 38.73], [3.69, 9.56, 38.28], [1.2, 0.71, 37.82], [5.23, 0.7, 37.35], [6.01, 11.03, 36.88], [3.53, 11.03, 36.38], [1.05, 11.03, 35.94], [1.85, 9.56, 35.48], [5.88, 0.71, 35.0], [3.44, 0.71, 34.51], [4.23, 11.02, 34.07], [1.75, 11.05, 33.7], [5.89, 11.01, 33.03], [0.16, 9.57, 32.61], [4.3, 9.52, 32.27], [2.24, 3.65, 42.78], [3.04, 2.18, 42.51], [0.71, 2.18, 41.94], [4.65, 2.18, 41.7], [5.43, 0.71, 41.26], [3.02, 3.66, 40.58], [0.49, 3.66, 40.13], [1.31, 2.18, 39.68], [5.36, 2.18, 39.25], [2.9, 2.18, 38.73], [3.69, 0.71, 38.28], [1.2, 3.66, 37.82], [5.23, 3.66, 37.35], [6.01, 2.18, 36.89], [3.53, 2.18, 36.39], [1.05, 2.18, 35.93], [1.84, 0.72, 35.48], [5.89, 3.65, 35.02], [3.44, 3.65, 34.48], [4.24, 2.19, 34.07], [1.74, 2.19, 33.55], [5.89, 2.18, 32.94], [0.08, 0.69, 32.74], [4.24, 0.67, 32.31], [2.24, 6.6, 42.78], [3.04, 5.13, 42.51], [0.71, 5.13, 41.94], [4.65, 5.13, 41.7], [5.43, 3.66, 41.26], [3.02, 6.61, 40.58], [0.49, 6.61, 40.13], [1.31, 5.13, 39.68], [5.36, 5.13, 39.25], [2.9, 5.13, 38.73], [3.69, 3.66, 38.28], [1.2, 6.61, 37.82], [5.23, 6.61, 37.35], [6.01, 5.13, 36.88], [3.53, 5.13, 36.38], [1.06, 5.13, 35.93], [1.85, 3.65, 35.47], [5.9, 6.61, 34.99], [3.46, 6.6, 34.48], [4.25, 5.13, 34.05], [1.75, 5.14, 33.66], [5.9, 5.13, 33.12], [0.1, 3.67, 32.76], [4.26, 3.68, 32.19], [2.24, 9.55, 42.78], [3.04, 8.08, 42.51], [0.71, 8.08, 41.94], [4.65, 8.08, 41.7], [5.43, 6.61, 41.26], [3.02, 9.56, 40.58], [0.49, 9.56, 40.13], [1.31, 8.08, 39.68], [5.36, 8.08, 39.25], [2.9, 8.08, 38.73], [3.69, 6.61, 38.28], [1.2, 9.56, 37.82], [5.23, 9.56, 37.34], [6.01, 8.08, 36.88], [3.54, 8.08, 36.38], [1.06, 8.08, 35.92], [1.86, 6.61, 35.47], [5.9, 9.55, 34.97], [3.44, 9.55, 34.51], [4.24, 8.08, 34.05], [1.78, 8.09, 33.63], [5.98, 8.07, 32.92], [0.15, 6.58, 32.72], [4.35, 6.59, 32.21]], "relaxed_positions_A": [[2.77, 2.23, 7.62], [5.36, 8.13, 7.65], [3.52, 6.73, 7.93], [4.62, 0.84, 7.93], [0.16, 11.74, 8.73], [1.46, 5.84, 8.73], [5.12, 4.1, 9.16], [3.01, 10.01, 9.15], [1.22, 1.88, 9.11], [0.42, 7.78, 9.11], [5.0, 7.4, 10.43], [3.14, 1.5, 10.44], [6.05, 11.2, 10.76], [2.1, 5.3, 10.76], [5.17, 1.25, 11.63], [2.98, 7.15, 11.63], [0.03, 5.11, 11.93], [1.6, 11.01, 11.93], [3.66, 10.35, 12.96], [4.49, 4.45, 12.96], [1.63, 2.48, 13.27], [0.0, 8.38, 13.27], [4.49, 0.51, 13.57], [3.66, 6.41, 13.57], [1.63, 5.79, 14.61], [0.0, 11.69, 14.61], [2.86, 9.58, 14.86], [5.28, 3.68, 14.86], [2.03, 11.4, 15.79], [6.12, 5.5, 15.79], [3.26, 3.39, 16.04], [4.89, 9.29, 16.04], [0.4, 8.67, 17.08], [1.23, 2.77, 17.08], [4.89, 0.8, 17.39], [3.26, 6.7, 17.39], [1.23, 10.63, 17.69], [0.4, 4.73, 17.69], [4.89, 4.11, 18.73], [3.26, 10.01, 18.73], [6.12, 7.9, 18.98], [2.03, 2.0, 18.98], [5.28, 9.73, 19.91], [2.86, 3.83, 19.91], [6.52, 1.72, 20.16], [1.63, 7.62, 20.16], [3.66, 7.0, 21.2], [4.49, 1.1, 21.2], [1.63, 10.93, 21.51], [0.0, 5.03, 21.51], [4.49, 8.96, 21.81], [3.66, 3.06, 21.81], [1.63, 2.44, 22.85], [0.0, 8.34, 22.85], [2.86, 6.23, 23.1], [5.28, 0.33, 23.1], [2.03, 8.05, 24.03], [6.12, 2.15, 24.03], [3.26, 0.04, 24.28], [4.89, 5.94, 24.28], [0.4, 5.32, 25.32], [1.23, 11.22, 25.32], [4.89, 9.25, 25.63], [3.26, 3.35, 25.63], [1.23, 7.28, 25.93], [0.4, 1.38, 25.93], [4.89, 0.77, 26.96], [3.1, 6.51, 27.16], [6.18, 4.36, 27.14], [2.09, 10.5, 27.21], [5.05, 5.86, 28.29], [2.83, 0.6, 28.08], [0.16, 10.37, 28.52], [1.63, 4.31, 28.44], [3.42, 3.37, 29.7], [4.79, 9.84, 29.76], [0.69, 7.61, 29.69], [6.41, 1.87, 29.61], [5.49, 5.15, 30.4], [3.51, 11.52, 30.03], [1.66, 10.38, 31.07], [2.13, 5.21, 31.04], [2.54, 2.05, 31.18], [3.71, 8.01, 30.22], [2.21, 0.7, 42.81], [3.01, 11.03, 42.53], [0.68, 11.03, 41.97], [4.63, 11.03, 41.73], [5.41, 9.56, 41.29], [3.0, 0.71, 40.61], [0.47, 0.71, 40.16], [1.28, 11.03, 39.71], [5.33, 11.03, 39.28], [2.87, 11.03, 38.76], [3.66, 9.56, 38.3], [1.17, 0.71, 37.85], [5.21, 0.7, 37.38], [5.99, 11.03, 36.9], [3.5, 11.04, 36.42], [1.05, 11.03, 35.94], [1.84, 9.56, 35.5], [5.87, 0.71, 35.04], [3.43, 0.72, 34.52], [4.2, 11.02, 34.08], [1.71, 11.04, 33.71], [5.86, 11.01, 33.04], [0.14, 9.57, 32.61], [4.28, 9.51, 32.27], [2.21, 3.65, 42.81], [3.01, 2.18, 42.53], [0.68, 2.18, 41.97], [4.63, 2.18, 41.73], [5.41, 0.71, 41.29], [3.0, 3.66, 40.61], [0.47, 3.66, 40.16], [1.28, 2.18, 39.71], [5.33, 2.18, 39.28], [2.87, 2.18, 38.76], [3.66, 0.71, 38.3], [1.17, 3.66, 37.85], [5.21, 3.65, 37.38], [5.99, 2.18, 36.93], [3.51, 2.19, 36.43], [1.04, 2.18, 35.95], [1.83, 0.72, 35.48], [5.88, 3.65, 35.07], [3.43, 3.65, 34.49], [4.24, 2.19, 34.1], [1.69, 2.19, 33.55], [5.87, 2.17, 32.92], [0.05, 0.68, 32.73], [4.22, 0.67, 32.32], [2.21, 6.6, 42.81], [3.01, 5.13, 42.53], [0.68, 5.13, 41.97], [4.63, 5.13, 41.73], [5.41, 3.66, 41.29], [3.0, 6.61, 40.61], [0.47, 6.61, 40.16], [1.28, 5.13, 39.71], [5.33, 5.13, 39.28], [2.87, 5.13, 38.76], [3.66, 3.66, 38.3], [1.17, 6.61, 37.85], [5.22, 6.61, 37.37], [5.99, 5.13, 36.92], [3.5, 5.13, 36.41], [1.06, 5.13, 35.96], [1.83, 3.64, 35.48], [5.86, 6.61, 35.05], [3.45, 6.6, 34.49], [4.22, 5.12, 34.07], [1.71, 5.14, 33.69], [5.88, 5.13, 33.17], [0.07, 3.67, 32.77], [4.27, 3.69, 32.21], [2.21, 9.56, 42.81], [3.01, 8.08, 42.53], [0.68, 8.08, 41.97], [4.63, 8.08, 41.73], [5.41, 6.61, 41.29], [3.0, 9.56, 40.61], [0.47, 9.56, 40.16], [1.28, 8.08, 39.71], [5.33, 8.08, 39.28], [2.87, 8.08, 38.76], [3.66, 6.61, 38.3], [1.17, 9.56, 37.85], [5.22, 9.56, 37.36], [5.99, 8.09, 36.92], [3.51, 8.08, 36.42], [1.06, 8.08, 35.94], [1.84, 6.6, 35.5], [5.86, 9.54, 35.03], [3.43, 9.55, 34.53], [4.22, 8.08, 34.07], [1.73, 8.07, 33.7], [5.99, 8.08, 32.92], [0.13, 6.57, 32.74], [4.36, 6.59, 32.23]], "largest_force_eV_per_A": 0.036}, "notes_on_the_results": {"warnings": ["The slab of BaAu₂P₄ carries a field, by which its levels are put 0.17 eV lower at the interface than in its middle. The values are less sure for that.", "Alone, the slab of BaAu₂P₄ has states deep in its gap, as a face that isn't fully reconstructed does. Its bare levels, the dipole and the work may therefore be far from a real surface's, and so may the line-up where the crystals hardly bond.", "The joined cell has rearranged, moving an atom of Au in BaAu₂P₄ by 2.1 Å, and another search could end elsewhere."]}, "run_times": ["structure search with the learned potential PET-MAD and D3 (180 atoms): 382 s on 16 vCPUs (Intel Xeon).", "r²SCAN+rVV10 potentials and edges of a bulk crystal in our DFT code (14 atoms): 11 s on 16 vCPUs (AMD EPYC).", "HSE06 band edges of a bulk crystal in our DFT code (14 atoms): 13 s on 16 vCPUs (AMD EPYC).", "r²SCAN+rVV10 relaxation of a slab in our DFT code, 5 runs (84 to 180 atoms): 82 to 992 s each on 16 vCPUs (AMD EPYC, Intel Xeon).", "r²SCAN+rVV10 single point of a slab in our DFT code, 2 runs (180 atoms): 261 to 266 s each on 60 vCPUs (AMD EPYC).", "r²SCAN+rVV10 single point of a slab in our DFT code, 3 runs (84 to 96 atoms): 94 to 187 s each on 16 vCPUs (Intel Xeon)."]}